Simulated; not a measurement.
{"series": "Thermal ALD from Ti(CH3)2Cp2 and Si2Cl6 and then H2", "what_changes": "the film or its face", "about": "These values are gathered from the members' own records, and the series may have further members that aren't given here. A pair of members is compared in the methods that have both. The methods disagree on it if two put it in opposite orders, each by more than any stated margin, and it's otherwise too close to tell if one is within that margin. Signs are counted likewise. A percentage is null where the mean size is within the margin. Agreement between methods doesn't show that they're right.", "quantities": [{"quantity": "the lowest temperature at which one dose of the precursor by itself leaves a C atom a nm² in broken ligands, in K", "methods_and_checks": ["Our own mean-field simulations of thermal ALD on one face of the film, every 25 °C from 50 to 650 °C, with rate constants from plane-wave DFT: rev-vdW-DF2's structures and vibrations, and each functional's single points. Doses are 10 Pa of the precursor for 2 s and 100 Pa of each co-reactant for 10 s. optB88-vdW is close kin to rev-vdW-DF2, and RPBE has no dispersion, which can give a molecule a false barrier to landing. The model has only the film's own surface and buries free carbon only where a quantity says so, so it can miss the decomposition that ends a real window. It assumes that by-products never return, so that an uphill cycle can run, that a dose of Si or B limits itself, and that just one layer of a compound film can react in a cycle, and mixes freely. It also assumes that H and a co-reactant's own species don't crowd the precursor's, though in DFT's layers they do. Many windows rest on that, so a note gives rev-vdW-DF2's value with shared crowding where it differs. Each cycle has its own list of steps, whose choice can change a carbon-bearing precursor's growth hundreds of times, and decide whether there is any. A full layer can jam, since a step's products need their whole size in it, which can give a false lack of growth. Growth can be very sensitive to those sizes: making one residue 7% smaller cut one cycle's a hundredfold, and giving fragments that differ only in H their own sizes, in place of one, moved some onsets by over 200 K, in several functionals alike. Growth counts as the film's where it's near its composition, the precursor doesn't go on depositing with its residues, and no one foreign solid stays favoured, with over one atom a nm² of its foreign elements on the face, through all the doses (in unlimited growth, the precursor's) of the last cycle, or of most of the last ones where they swing. One usually is after some dose, so a real film may be impure. Growth doesn't count as self-limited where a longer dose of the precursor, or of a co-reactant with Al or Zn, was found to raise the deposit steeply, to several layers. All four functionals put every checked deposition from a halide, a carbonyl or RuO4 too far uphill, by about half of its enthalpy's mean size, so a lack of growth, or etching, may be false even where they agree. This model missed our pass mark against published processes (70% of each outcome right, and temperatures within 50 K, better than guessing their median and 75% in order). So did an earlier version, whose cases guided its changes. It ran at its own doses, on flat faces, and is fitted to no case, but wasn't built blind to any. Growth counted, self-limited or not, at any temperature that the paper tried, unless one foreign solid stayed favoured. The figures are rev-vdW-DF2's. Its new cases are too few for a pass. Of 6 processes that grew the metal, it grew it in 3, but all of those are just old cases with one more dose. In 6 that grew an oxide or a nitride, it grew no metal, but nothing else either. For 7 precursors, its temperatures of decomposition were a mean 219 K from the published ones (42% of the absolute temperature; +162 K with its sign), or 120 K (23%; +40 K) if their carbon can become graphite, against 85 K for guessing their median. Many of the published ones are only upper bounds, and one is disputed. On the old cases, which are no test of the changes, it grew the metal in 19 of the 24 that did (RPBE in 4, and rev-vdW-DF2 in 2 if every adsorbate crowds every other), and wrongly in 3 of the 11 that didn't. It was off by 78 K (16%; +58 K) in 18 lowest reported temperatures of growth, against 47 K for guessing, and by 267 K (50%; +255 K) in 8 of decomposition, or 126 K (24%; +37 K) with graphite, against 86 K. Temperatures outside 50 to 650 °C count as those ends, and without graphite 9 of the 15 precursors didn't decompose below 650 °C. Most of the processes that grew the metal burn the ligands of Ru, Rh or Ir, and none confirms the model's growth from a chloride, or of a silicide or an aluminide. The model also missed our pass mark on published processes for Co, Cu, Ni, Pt, W and four nitrides, with no silicide or aluminide among them. They were listed beforehand, but the model was then changed after runs on closely related cycles, and a few weren't calculated. In rev-vdW-DF2 it grew the metal in 13 of 15 that did (7 if every adsorbate crowds every other, and 4 in RPBE), though two of those were only a Cu precursor's own decomposition. The count stayed at 13 until more of nitrogen's steps were added, which made it 14, but that came after these results had been seen, so the gain is no test. It grew the metal in just 2 of 12 more that had been set aside as poorer tests. It grew a conducting nitride in 2 of 10 that did, and only from 450 °C. Of 28 that gave an oxide, another nitride or nothing, it wrongly grew the conductor in 11 (4 with that crowding), and nothing in 14. With O₂ or O₃ as the only co-reactant, all 12 processes of Co, Cu, Ni and W really gave oxides, but it gave the metal in 7. It was off by a mean 122 K (23% of the absolute temperature; +89 K with its sign) in 11 lowest reported temperatures of growth, most of all on the nitrides, against 79 K for guessing their median. In 11 temperatures of decomposition, many only bounds and none on Cu or Ni, it was off by 264 K (51%; +264 K), or 135 K (26%; +84 K) with graphite, against 66 K. Those figures count as 650 °C the 2 that didn't grow below that, and the 7 that didn't decompose (1 with graphite)."], "members": [{"member": "C49-TiSi₂(021)", "note": "None up to 923 K in RPBE. Perhaps lower in rev-vdW-DF2, r²SCAN+rVV10 and optB88-vdW. The precursor's carbon has no sink in the model's main runs, so any that stays shuts the face, and limits the growth by assumption. A lack of deposition by the precursor alone, or a window's upper end, is therefore no sign that it's stable. In the other limit, if its carbon can also become graphite with no barrier, which may be too easy, the precursor alone first goes on depositing at 500 °C in rev-vdW-DF2. Only bare C atoms and chains become graphite, so any other fragments can jam the face, and delay that by over 100 K.", "rev-vdW-DF2": 323.0, "r²SCAN+rVV10": 323.0, "optB88-vdW": 323.0}, {"member": "C54-TiSi₂(111)", "note": "None up to 923 K in RPBE. Perhaps lower in rev-vdW-DF2, r²SCAN+rVV10 and optB88-vdW. The precursor's carbon has no sink in the model's main runs, so any that stays shuts the face, and limits the growth by assumption. A lack of deposition by the precursor alone, or a window's upper end, is therefore no sign that it's stable. In the other limit, if its carbon can also become graphite with no barrier, which may be too easy, the precursor alone first goes on depositing at 475 °C in rev-vdW-DF2. Only bare C atoms and chains become graphite, so any other fragments can jam the face, and delay that by over 100 K.", "rev-vdW-DF2": 323.0, "r²SCAN+rVV10": 323.0, "optB88-vdW": 323.0}, {"member": "C54-TiSi₂(131)", "note": "Perhaps lower in rev-vdW-DF2, r²SCAN+rVV10, optB88-vdW and RPBE. The precursor's carbon has no sink in the model's main runs, so any that stays shuts the face, and limits the growth by assumption. A lack of deposition by the precursor alone, or a window's upper end, is therefore no sign that it's stable. In the other limit, if its carbon can also become graphite with no barrier, which may be too easy, the precursor alone first goes on depositing at 375 °C in rev-vdW-DF2. Only bare C atoms and chains become graphite, so any other fragments can jam the face, and delay that by over 100 K.", "rev-vdW-DF2": 323.0, "r²SCAN+rVV10": 323.0, "optB88-vdW": 323.0, "RPBE": 323.0}, {"member": "TiSi(210)", "note": "None up to 923 K in RPBE. Perhaps lower in rev-vdW-DF2. With shared crowding, 373 K. Any metal from the precursor by itself grows at this compound face's rates, though it would soon cover the face, so such growth may be false. The precursor's carbon has no sink in the model's main runs, so any that stays shuts the face, and limits the growth by assumption. A lack of deposition by the precursor alone, or a window's upper end, is therefore no sign that it's stable. In the other limit, if its carbon can also become graphite with no barrier, which may be too easy, the precursor alone first goes on depositing at 325 °C in rev-vdW-DF2. Only bare C atoms and chains become graphite, so any other fragments can jam the face, and delay that by over 100 K.", "rev-vdW-DF2": 323.0, "r²SCAN+rVV10": 373.0, "optB88-vdW": 348.0}, {"member": "Ti₅Si₃(0001)", "note": "None up to 923 K in RPBE. Perhaps lower in rev-vdW-DF2, r²SCAN+rVV10 and optB88-vdW. With shared crowding, 348 K. The precursor's carbon has no sink in the model's main runs, so any that stays shuts the face, and limits the growth by assumption. A lack of deposition by the precursor alone, or a window's upper end, is therefore no sign that it's stable. In the other limit, if its carbon can also become graphite with no barrier, which may be too easy, the precursor alone still stops up to 650 °C in rev-vdW-DF2. Other residues, or fragments that don't reach bare C, can still shut the face, so that is no sign of stability either. Near or below the simulated amounts of C*, DFT's layers rebuild the face or react, so their saturation is unsure, and a real face may go on reacting.", "rev-vdW-DF2": 323.0, "r²SCAN+rVV10": 323.0, "optB88-vdW": 323.0}], "agreement": {"margin": 25.0, "all methods but RPBE": {"on_each_member's_sign": {"agree": 5, "disagree": 0}, "on_each_pair's_order": {"agree": 0, "disagree": 0, "too_close_to_tell": 10}}, "all methods": {"on_each_member's_sign": {"agree": 5, "disagree": 0}, "on_each_pair's_order": {"agree": 0, "disagree": 0, "too_close_to_tell": 10}}, "r²SCAN+rVV10 against rev-vdW-DF2": {"on_each_member's_sign": {"agree": 5, "disagree": 0}, "on_each_pair's_order": {"agree": 0, "disagree": 0, "too_close_to_tell": 10}, "mean_difference": 10.0, "mean_absolute_difference_as_percent_of_the_mean_size": 3.1, "mean_absolute_difference_in_changes_between_members_as_percent_of_their_mean_size": null}, "optB88-vdW against rev-vdW-DF2": {"on_each_member's_sign": {"agree": 5, "disagree": 0}, "on_each_pair's_order": {"agree": 0, "disagree": 0, "too_close_to_tell": 10}, "mean_difference": 5.0, "mean_absolute_difference_as_percent_of_the_mean_size": 1.5, "mean_absolute_difference_in_changes_between_members_as_percent_of_their_mean_size": null}}}, {"quantity": "the lowest temperature at which the precursor by itself goes on depositing if its carbon can also become graphite with no barrier, in K", "methods_and_checks": ["Our own mean-field simulations of thermal ALD on one face of the film, every 25 °C from 50 to 650 °C, with rate constants from plane-wave DFT: rev-vdW-DF2's structures and vibrations, and each functional's single points. Doses are 10 Pa of the precursor for 2 s and 100 Pa of each co-reactant for 10 s. optB88-vdW is close kin to rev-vdW-DF2, and RPBE has no dispersion, which can give a molecule a false barrier to landing. The model has only the film's own surface and buries free carbon only where a quantity says so, so it can miss the decomposition that ends a real window. It assumes that by-products never return, so that an uphill cycle can run, that a dose of Si or B limits itself, and that just one layer of a compound film can react in a cycle, and mixes freely. It also assumes that H and a co-reactant's own species don't crowd the precursor's, though in DFT's layers they do. Many windows rest on that, so a note gives rev-vdW-DF2's value with shared crowding where it differs. Each cycle has its own list of steps, whose choice can change a carbon-bearing precursor's growth hundreds of times, and decide whether there is any. A full layer can jam, since a step's products need their whole size in it, which can give a false lack of growth. Growth can be very sensitive to those sizes: making one residue 7% smaller cut one cycle's a hundredfold, and giving fragments that differ only in H their own sizes, in place of one, moved some onsets by over 200 K, in several functionals alike. Growth counts as the film's where it's near its composition, the precursor doesn't go on depositing with its residues, and no one foreign solid stays favoured, with over one atom a nm² of its foreign elements on the face, through all the doses (in unlimited growth, the precursor's) of the last cycle, or of most of the last ones where they swing. One usually is after some dose, so a real film may be impure. Growth doesn't count as self-limited where a longer dose of the precursor, or of a co-reactant with Al or Zn, was found to raise the deposit steeply, to several layers. All four functionals put every checked deposition from a halide, a carbonyl or RuO4 too far uphill, by about half of its enthalpy's mean size, so a lack of growth, or etching, may be false even where they agree. This model missed our pass mark against published processes (70% of each outcome right, and temperatures within 50 K, better than guessing their median and 75% in order). So did an earlier version, whose cases guided its changes. It ran at its own doses, on flat faces, and is fitted to no case, but wasn't built blind to any. Growth counted, self-limited or not, at any temperature that the paper tried, unless one foreign solid stayed favoured. The figures are rev-vdW-DF2's. Its new cases are too few for a pass. Of 6 processes that grew the metal, it grew it in 3, but all of those are just old cases with one more dose. In 6 that grew an oxide or a nitride, it grew no metal, but nothing else either. For 7 precursors, its temperatures of decomposition were a mean 219 K from the published ones (42% of the absolute temperature; +162 K with its sign), or 120 K (23%; +40 K) if their carbon can become graphite, against 85 K for guessing their median. Many of the published ones are only upper bounds, and one is disputed. On the old cases, which are no test of the changes, it grew the metal in 19 of the 24 that did (RPBE in 4, and rev-vdW-DF2 in 2 if every adsorbate crowds every other), and wrongly in 3 of the 11 that didn't. It was off by 78 K (16%; +58 K) in 18 lowest reported temperatures of growth, against 47 K for guessing, and by 267 K (50%; +255 K) in 8 of decomposition, or 126 K (24%; +37 K) with graphite, against 86 K. Temperatures outside 50 to 650 °C count as those ends, and without graphite 9 of the 15 precursors didn't decompose below 650 °C. Most of the processes that grew the metal burn the ligands of Ru, Rh or Ir, and none confirms the model's growth from a chloride, or of a silicide or an aluminide. The model also missed our pass mark on published processes for Co, Cu, Ni, Pt, W and four nitrides, with no silicide or aluminide among them. They were listed beforehand, but the model was then changed after runs on closely related cycles, and a few weren't calculated. In rev-vdW-DF2 it grew the metal in 13 of 15 that did (7 if every adsorbate crowds every other, and 4 in RPBE), though two of those were only a Cu precursor's own decomposition. The count stayed at 13 until more of nitrogen's steps were added, which made it 14, but that came after these results had been seen, so the gain is no test. It grew the metal in just 2 of 12 more that had been set aside as poorer tests. It grew a conducting nitride in 2 of 10 that did, and only from 450 °C. Of 28 that gave an oxide, another nitride or nothing, it wrongly grew the conductor in 11 (4 with that crowding), and nothing in 14. With O₂ or O₃ as the only co-reactant, all 12 processes of Co, Cu, Ni and W really gave oxides, but it gave the metal in 7. It was off by a mean 122 K (23% of the absolute temperature; +89 K with its sign) in 11 lowest reported temperatures of growth, most of all on the nitrides, against 79 K for guessing their median. In 11 temperatures of decomposition, many only bounds and none on Cu or Ni, it was off by 264 K (51%; +264 K), or 135 K (26%; +84 K) with graphite, against 66 K. Those figures count as 650 °C the 2 that didn't grow below that, and the 7 that didn't decompose (1 with graphite)."], "members": [{"member": "C49-TiSi₂(021)", "note": "No temperature can be given in RPBE. With shared crowding, none. The precursor's carbon has no sink in the model's main runs, so any that stays shuts the face, and limits the growth by assumption. A lack of deposition by the precursor alone, or a window's upper end, is therefore no sign that it's stable. In the other limit, if its carbon can also become graphite with no barrier, which may be too easy, the precursor alone first goes on depositing at 500 °C in rev-vdW-DF2. Only bare C atoms and chains become graphite, so any other fragments can jam the face, and delay that by over 100 K.", "rev-vdW-DF2": 773.0, "r²SCAN+rVV10": 798.0, "optB88-vdW": 748.0}, {"member": "C54-TiSi₂(111)", "note": "No temperature can be given in RPBE. The precursor's carbon has no sink in the model's main runs, so any that stays shuts the face, and limits the growth by assumption. A lack of deposition by the precursor alone, or a window's upper end, is therefore no sign that it's stable. In the other limit, if its carbon can also become graphite with no barrier, which may be too easy, the precursor alone first goes on depositing at 475 °C in rev-vdW-DF2. Only bare C atoms and chains become graphite, so any other fragments can jam the face, and delay that by over 100 K.", "rev-vdW-DF2": 748.0, "r²SCAN+rVV10": 748.0, "optB88-vdW": 723.0}, {"member": "C54-TiSi₂(131)", "note": "The precursor's carbon has no sink in the model's main runs, so any that stays shuts the face, and limits the growth by assumption. A lack of deposition by the precursor alone, or a window's upper end, is therefore no sign that it's stable. In the other limit, if its carbon can also become graphite with no barrier, which may be too easy, the precursor alone first goes on depositing at 375 °C in rev-vdW-DF2. Only bare C atoms and chains become graphite, so any other fragments can jam the face, and delay that by over 100 K.", "rev-vdW-DF2": 648.0, "r²SCAN+rVV10": 673.0, "optB88-vdW": 623.0, "RPBE": 773.0}, {"member": "TiSi(210)", "note": "No temperature can be given in RPBE. Any metal from the precursor by itself grows at this compound face's rates, though it would soon cover the face, so such growth may be false. The precursor's carbon has no sink in the model's main runs, so any that stays shuts the face, and limits the growth by assumption. A lack of deposition by the precursor alone, or a window's upper end, is therefore no sign that it's stable. In the other limit, if its carbon can also become graphite with no barrier, which may be too easy, the precursor alone first goes on depositing at 325 °C in rev-vdW-DF2. Only bare C atoms and chains become graphite, so any other fragments can jam the face, and delay that by over 100 K.", "rev-vdW-DF2": 598.0, "r²SCAN+rVV10": 623.0, "optB88-vdW": 598.0}, {"member": "Ti₅Si₃(0001)", "note": "No temperature can be given in rev-vdW-DF2, r²SCAN+rVV10, optB88-vdW and RPBE. The precursor's carbon has no sink in the model's main runs, so any that stays shuts the face, and limits the growth by assumption. A lack of deposition by the precursor alone, or a window's upper end, is therefore no sign that it's stable. In the other limit, if its carbon can also become graphite with no barrier, which may be too easy, the precursor alone still stops up to 650 °C in rev-vdW-DF2. Other residues, or fragments that don't reach bare C, can still shut the face, so that is no sign of stability either. Near or below the simulated amounts of C*, DFT's layers rebuild the face or react, so their saturation is unsure, and a real face may go on reacting."}], "agreement": {"margin": 25.0, "all methods but RPBE": {"on_each_member's_sign": {"agree": 4, "disagree": 0}, "on_each_pair's_order": {"agree": 4, "disagree": 0, "too_close_to_tell": 2}}, "all methods": {"on_each_member's_sign": {"agree": 4, "disagree": 0}, "on_each_pair's_order": {"agree": 4, "disagree": 0, "too_close_to_tell": 2}}, "r²SCAN+rVV10 against rev-vdW-DF2": {"on_each_member's_sign": {"agree": 4, "disagree": 0}, "on_each_pair's_order": {"agree": 5, "disagree": 0, "too_close_to_tell": 1}, "mean_difference": 18.8, "mean_absolute_difference_as_percent_of_the_mean_size": 2.7, "mean_absolute_difference_in_changes_between_members_as_percent_of_their_mean_size": 12.0}, "optB88-vdW against rev-vdW-DF2": {"on_each_member's_sign": {"agree": 4, "disagree": 0}, "on_each_pair's_order": {"agree": 4, "disagree": 0, "too_close_to_tell": 2}, "mean_difference": -18.8, "mean_absolute_difference_as_percent_of_the_mean_size": 2.7, "mean_absolute_difference_in_changes_between_members_as_percent_of_their_mean_size": 12.0}}}, {"quantity": "the width of the film's window of self-limited growth up to 400 °C, in K (25 for each temperature in it)", "methods_and_checks": ["Our own mean-field simulations of thermal ALD on one face of the film, every 25 °C from 50 to 650 °C, with rate constants from plane-wave DFT: rev-vdW-DF2's structures and vibrations, and each functional's single points. Doses are 10 Pa of the precursor for 2 s and 100 Pa of each co-reactant for 10 s. optB88-vdW is close kin to rev-vdW-DF2, and RPBE has no dispersion, which can give a molecule a false barrier to landing. The model has only the film's own surface and buries free carbon only where a quantity says so, so it can miss the decomposition that ends a real window. It assumes that by-products never return, so that an uphill cycle can run, that a dose of Si or B limits itself, and that just one layer of a compound film can react in a cycle, and mixes freely. It also assumes that H and a co-reactant's own species don't crowd the precursor's, though in DFT's layers they do. Many windows rest on that, so a note gives rev-vdW-DF2's value with shared crowding where it differs. Each cycle has its own list of steps, whose choice can change a carbon-bearing precursor's growth hundreds of times, and decide whether there is any. A full layer can jam, since a step's products need their whole size in it, which can give a false lack of growth. Growth can be very sensitive to those sizes: making one residue 7% smaller cut one cycle's a hundredfold, and giving fragments that differ only in H their own sizes, in place of one, moved some onsets by over 200 K, in several functionals alike. Growth counts as the film's where it's near its composition, the precursor doesn't go on depositing with its residues, and no one foreign solid stays favoured, with over one atom a nm² of its foreign elements on the face, through all the doses (in unlimited growth, the precursor's) of the last cycle, or of most of the last ones where they swing. One usually is after some dose, so a real film may be impure. Growth doesn't count as self-limited where a longer dose of the precursor, or of a co-reactant with Al or Zn, was found to raise the deposit steeply, to several layers. All four functionals put every checked deposition from a halide, a carbonyl or RuO4 too far uphill, by about half of its enthalpy's mean size, so a lack of growth, or etching, may be false even where they agree. This model missed our pass mark against published processes (70% of each outcome right, and temperatures within 50 K, better than guessing their median and 75% in order). So did an earlier version, whose cases guided its changes. It ran at its own doses, on flat faces, and is fitted to no case, but wasn't built blind to any. Growth counted, self-limited or not, at any temperature that the paper tried, unless one foreign solid stayed favoured. The figures are rev-vdW-DF2's. Its new cases are too few for a pass. Of 6 processes that grew the metal, it grew it in 3, but all of those are just old cases with one more dose. In 6 that grew an oxide or a nitride, it grew no metal, but nothing else either. For 7 precursors, its temperatures of decomposition were a mean 219 K from the published ones (42% of the absolute temperature; +162 K with its sign), or 120 K (23%; +40 K) if their carbon can become graphite, against 85 K for guessing their median. Many of the published ones are only upper bounds, and one is disputed. On the old cases, which are no test of the changes, it grew the metal in 19 of the 24 that did (RPBE in 4, and rev-vdW-DF2 in 2 if every adsorbate crowds every other), and wrongly in 3 of the 11 that didn't. It was off by 78 K (16%; +58 K) in 18 lowest reported temperatures of growth, against 47 K for guessing, and by 267 K (50%; +255 K) in 8 of decomposition, or 126 K (24%; +37 K) with graphite, against 86 K. Temperatures outside 50 to 650 °C count as those ends, and without graphite 9 of the 15 precursors didn't decompose below 650 °C. Most of the processes that grew the metal burn the ligands of Ru, Rh or Ir, and none confirms the model's growth from a chloride, or of a silicide or an aluminide. The model also missed our pass mark on published processes for Co, Cu, Ni, Pt, W and four nitrides, with no silicide or aluminide among them. They were listed beforehand, but the model was then changed after runs on closely related cycles, and a few weren't calculated. In rev-vdW-DF2 it grew the metal in 13 of 15 that did (7 if every adsorbate crowds every other, and 4 in RPBE), though two of those were only a Cu precursor's own decomposition. The count stayed at 13 until more of nitrogen's steps were added, which made it 14, but that came after these results had been seen, so the gain is no test. It grew the metal in just 2 of 12 more that had been set aside as poorer tests. It grew a conducting nitride in 2 of 10 that did, and only from 450 °C. Of 28 that gave an oxide, another nitride or nothing, it wrongly grew the conductor in 11 (4 with that crowding), and nothing in 14. With O₂ or O₃ as the only co-reactant, all 12 processes of Co, Cu, Ni and W really gave oxides, but it gave the metal in 7. It was off by a mean 122 K (23% of the absolute temperature; +89 K with its sign) in 11 lowest reported temperatures of growth, most of all on the nitrides, against 79 K for guessing their median. In 11 temperatures of decomposition, many only bounds and none on Cu or Ni, it was off by 264 K (51%; +264 K), or 135 K (26%; +84 K) with graphite, against 66 K. Those figures count as 650 °C the 2 that didn't grow below that, and the 7 that didn't decompose (1 with graphite)."], "members": [{"member": "C49-TiSi₂(021)", "note": "The precursor's carbon has no sink in the model's main runs, so any that stays shuts the face, and limits the growth by assumption. A lack of deposition by the precursor alone, or a window's upper end, is therefore no sign that it's stable. In the other limit, if its carbon can also become graphite with no barrier, which may be too easy, the precursor alone first goes on depositing at 500 °C in rev-vdW-DF2. Only bare C atoms and chains become graphite, so any other fragments can jam the face, and delay that by over 100 K.", "rev-vdW-DF2": 0.0, "r²SCAN+rVV10": 0.0, "optB88-vdW": 0.0, "RPBE": 0.0}, {"member": "C54-TiSi₂(111)", "note": "The precursor's carbon has no sink in the model's main runs, so any that stays shuts the face, and limits the growth by assumption. A lack of deposition by the precursor alone, or a window's upper end, is therefore no sign that it's stable. In the other limit, if its carbon can also become graphite with no barrier, which may be too easy, the precursor alone first goes on depositing at 475 °C in rev-vdW-DF2. Only bare C atoms and chains become graphite, so any other fragments can jam the face, and delay that by over 100 K. Near or below the simulated amounts of Si*, DFT's layers rebuild the face or react, so their saturation is unsure, and a real face may go on reacting.", "rev-vdW-DF2": 0.0, "r²SCAN+rVV10": 0.0, "optB88-vdW": 0.0, "RPBE": 0.0}, {"member": "C54-TiSi₂(131)", "note": "The precursor's carbon has no sink in the model's main runs, so any that stays shuts the face, and limits the growth by assumption. A lack of deposition by the precursor alone, or a window's upper end, is therefore no sign that it's stable. In the other limit, if its carbon can also become graphite with no barrier, which may be too easy, the precursor alone first goes on depositing at 375 °C in rev-vdW-DF2. Only bare C atoms and chains become graphite, so any other fragments can jam the face, and delay that by over 100 K. At 375 °C in rev-vdW-DF2; 375 °C in optB88-vdW the cycles don't settle, but swing, and their mean is given. Such swings need the model's uniform layer, and may not be real.", "rev-vdW-DF2": 0.0, "r²SCAN+rVV10": 0.0, "optB88-vdW": 0.0, "RPBE": 0.0}, {"member": "TiSi(210)", "note": "Any metal from the precursor by itself grows at this compound face's rates, though it would soon cover the face, so such growth may be false. The precursor's carbon has no sink in the model's main runs, so any that stays shuts the face, and limits the growth by assumption. A lack of deposition by the precursor alone, or a window's upper end, is therefore no sign that it's stable. In the other limit, if its carbon can also become graphite with no barrier, which may be too easy, the precursor alone first goes on depositing at 325 °C in rev-vdW-DF2. Only bare C atoms and chains become graphite, so any other fragments can jam the face, and delay that by over 100 K. At 350 to 400 °C in rev-vdW-DF2; 400 to 425 °C in r²SCAN+rVV10; 375 to 400 °C in optB88-vdW the cycles don't settle, but swing, and their mean is given. Such swings need the model's uniform layer, and may not be real. Up to 400 °C the film is etched as TiCl4 in only some functionals (400 °C in optB88-vdW), so that may be their error. In rev-vdW-DF2 at 325 °C a dose converts or removes nearly all of the main solid in the one layer within reach, so with a deeper reach it might go on.", "rev-vdW-DF2": 0.0, "r²SCAN+rVV10": 0.0, "optB88-vdW": 0.0, "RPBE": 0.0}, {"member": "Ti₅Si₃(0001)", "note": "The precursor's carbon has no sink in the model's main runs, so any that stays shuts the face, and limits the growth by assumption. A lack of deposition by the precursor alone, or a window's upper end, is therefore no sign that it's stable. In the other limit, if its carbon can also become graphite with no barrier, which may be too easy, the precursor alone still stops up to 650 °C in rev-vdW-DF2. Other residues, or fragments that don't reach bare C, can still shut the face, so that is no sign of stability either. In rev-vdW-DF2 at 350 to 400 °C a dose converts or removes nearly all of the main solid in the one layer within reach, so with a deeper reach it might go on. Near or below the simulated amounts of C*, DFT's layers rebuild the face or react, so their saturation is unsure, and a real face may go on reacting.", "rev-vdW-DF2": 0.0, "r²SCAN+rVV10": 0.0, "optB88-vdW": 0.0, "RPBE": 0.0}], "agreement": {"margin": 25.0, "all methods but RPBE": {"on_each_member's_sign": {"agree": 0, "disagree": 0, "too_close_to_tell": 5}, "on_each_pair's_order": {"agree": 0, "disagree": 0, "too_close_to_tell": 10}}, "all methods": {"on_each_member's_sign": {"agree": 0, "disagree": 0, "too_close_to_tell": 5}, "on_each_pair's_order": {"agree": 0, "disagree": 0, "too_close_to_tell": 10}}, "r²SCAN+rVV10 against rev-vdW-DF2": {"on_each_member's_sign": {"agree": 0, "disagree": 0, "too_close_to_tell": 5}, "on_each_pair's_order": {"agree": 0, "disagree": 0, "too_close_to_tell": 10}, "mean_difference": 0.0, "mean_absolute_difference_as_percent_of_the_mean_size": null, "mean_absolute_difference_in_changes_between_members_as_percent_of_their_mean_size": null}, "optB88-vdW against rev-vdW-DF2": {"on_each_member's_sign": {"agree": 0, "disagree": 0, "too_close_to_tell": 5}, "on_each_pair's_order": {"agree": 0, "disagree": 0, "too_close_to_tell": 10}, "mean_difference": 0.0, "mean_absolute_difference_as_percent_of_the_mean_size": null, "mean_absolute_difference_in_changes_between_members_as_percent_of_their_mean_size": null}, "RPBE against rev-vdW-DF2": {"on_each_member's_sign": {"agree": 0, "disagree": 0, "too_close_to_tell": 5}, "on_each_pair's_order": {"agree": 0, "disagree": 0, "too_close_to_tell": 10}, "mean_difference": 0.0, "mean_absolute_difference_as_percent_of_the_mean_size": null, "mean_absolute_difference_in_changes_between_members_as_percent_of_their_mean_size": null}}}]}